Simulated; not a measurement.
{"formula": "LaRuPtGe2", "space_group": "P4/nmm", "property": "Bader charges", "method": {"name": "r²SCAN, with Bader's analysis of the density", "program": "our DFT code", "known_error": "In our tests on over 100 crystals, our DFT code's and VASP's mean charges of an element differed by 0.01 e in the median, and by about 0.3 e at most, in perchlorates, where our DFT code's match a calculation with all the electrons."}, "notes": ["Sites are numbered by element in the order of the structure's list, and are given only where an element's atoms differ by 0.05 e or more.", "A Bader charge is not an oxidation state: in a salt it's usually smaller, and in an alloy it also counts how the atoms share the space.", "Our own script averages the atoms' charges, and gives any maximum of the density on a bond between two like atoms of a non-metal or metalloid to those atoms.", "Electrons between the atoms, as in an electride, count as an atom's unless the density has a maximum there.", "The values leave out spin–orbit coupling."], "values": {"mean_charges_e": {"La": 1.64, "Ru": -0.61, "Pt": -1.29, "Ge": 0.13}, "charges_of_unlike_sites_e": {"Ge1": 0.29, "Ge2": -0.03}, "mean_basin_volumes_Å3": {"La": 20.8, "Ru": 19.3, "Pt": 23.6, "Ge": 15.7}}, "structure": {"origin_choice": 2, "cell": {"a": 4.383, "c": 9.892}, "sites": [["La", "2c", 0.25, 0.25, 0.2467], ["Ru", "2a", 0.75, 0.25, 0], ["Pt", "2c", 0.25, 0.25, 0.6264], ["Ge", "2b", 0.75, 0.25, 0.5], ["Ge", "2c", 0.25, 0.25, 0.8851]], "relaxed_in": "r²SCAN", "starting_structure": "a guess, made by putting other elements into another crystal's structure, and relaxing or resizing it with learned potentials"}, "ground_state": {"method": "r²SCAN", "program": "our DFT code", "energy_above_hull_meV_per_atom": 3, "magnetic_order": "none"}, "run_times": {"this_property": ["Our DFT code, r²SCAN single point with Bader charges (10 atoms, 486 k-points): 31 s on 4 vCPUs (AMD EPYC)."]}}